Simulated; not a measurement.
{"film": "amorphous In–Ga–Zn oxide (In:Ga:Zn = 2:3:1)", "defect": "one added Cl", "series": "Added Cl atoms in amorphous In–Ga–Zn oxide (In:Ga:Zn = 2:3:1), from site to site", "method": "Plane-wave PAW DFT in our DFT code, at the one k-point (¼, ¼, ¼) and at the film's own fixed lattice. r²SCAN found the structures, with the middle of a smooth cutoff at 330 eV in the searches and then at 540 eV. HSE06, DD-PBE0 and HISS are single points at those structures, at 510 eV. DD-PBE0 has 1/ε∞ = 0.282 of exact exchange, by the film's calculated ε∞, and HISS is a double range-separated hybrid. An even number of electrons was relaxed without spin, and then tested for a lower magnetic state in r²SCAN, but not in the hybrids. \"HSE06, relaxed\" is no single point, but has each structure converged again in HSE06. At each charge DFT relaxed starting structures about the site. Where a first round of those gave a form of the wanted sort, with an even number of electrons, a learned potential proposed more. The lowest form of that sort was taken, which needn't be the lowest in the cell. Where hops were searched, it then settled, step by step, into any lower minimum that it reaches with its charge kept, either over less than 0.2 eV or, if that minimum is no hop away, by a way no higher than its lowest hop. The film wasn't annealed about it. Only the ion Cl⁻ was searched, between the film's atoms or in the place of an O that it pushes out. The first starts lay within about 3.5 Å of the chosen O, and were followed wherever they relaxed to. A hop moves the defect by over 1.5 Å, or changes which anions are bonded to each other. It keeps its charge all the way, and in r²SCAN has a barrier back of at least 0.15 eV. Ways on which the charge leaves for a band weren't aimed at, and don't count. A move of under 2.5 Å counts only if the ion both loses a metal and gains one. Changing places with an O was hardly searched. A hop may only cross the void that it's in, and leaving that can take several times as much, so the lowest doesn't show how mobile it is. A hop's barrier is r²SCAN's highest saddle over the start, with no zero-point energy or correction for images. Where it has several, those within 0.1 eV of that one were tested too, and some lower ones, as where its prefactor is large. Its rate adds the waiting time over any of them that lengthens the wait by a quarter or more in some method. An untested one may still be the slowest. A rate is along that one way, and counts no time in any minimum but the start. A hop's end may fall further. A single hop may be undone, so these aren't the activation energies of diffusion. Climbing-image nudged elastic bands (NEBs) ran towards the likeliest neighbouring minima. A saddle was sought at each hump, and any that converged was relaxed down both sides, until saddles, or NEBs with no hump, joined the two ends, or a few rounds had run. The lowest hops found are given, with each sort of end in turn. Rates are from harmonic transition-state theory with quantum modes and no thermal expansion, times Skodje and Truhlar's tunnelling factor for a parabolic barrier. A prefactor is one saddle's rate divided by exp(−barrier/kT), so it includes the zero-point energy, which the barrier leaves out. Every method's rate has r²SCAN's prefactor, in which any other mode within 15 cm⁻¹ of zero counts as 15. The modes are the whole cell's, at the lower cutoff. Structures and charges are r²SCAN's. A way that was still unjoined after a few rounds of NEBs was dropped, unless those put it under every joined hop, in which case more were run. In, Ga and Zn count as bonded to O, F or N within 2.65, 2.35 and 2.5 Å, and to Cl within 0.35 more. Two anions are bonded within 2.1 Å, or 2.3 with Cl. A metal's count of O leaves out an added O₂. Its bond to O is broken or made if it passes that length by 0.15 Å on both sides.", "film's_making": "The film is modelled by 8 cubic, periodic and stoichiometric cells of 174 atoms, with no surface and no hydrogen of their own. A learned potential cooled each from a melt, at 10 K/ps from 1,900 to 700 K, at no pressure. r²SCAN relaxed the cells to zero pressure, though a cube keeps a shear stress of about 1 GPa, and aged them: it put a vacancy (neutral, and +2) or a proton at each O, or a hydride beside each metal atom, relaxed, undid that and relaxed again, and kept any form that was over 0.04 eV lower with no O–O or metal–metal bond. A wider search can still find lower ones. A sputtered or ALD film isn't made so, and its structure may differ.", "known_errors": "At 14 sites of seven such defects in two compositions, r²SCAN's search was repeated with about twice the starts and paths. Two, of F and Cl in an O's place, found lower starts and hadn't ended. Of the others' 14 lowest barriers, eight stayed within 0.05 eV, and six fell, by 3 to 23%, so a lower hop is often missed. Converged again in cells four times as large, in r²SCAN at the lower cutoff, 13 barriers moved by 0.06 eV (root mean square; 4% of their mean), and one of them by about 20%. Another, which moves 26 atoms, didn't converge there. At the same structures, 94 r²SCAN barriers, none of them O₂'s, differed in VASP by 0.05 eV (root mean square; 4% of their mean), and the oxide ion's by 9%. Against the RPA at the same structures, 131 barriers of F, Cl, N₂ and the oxide ion differed by 8% in r²SCAN, 4% in HSE06, 5% in DD-PBE0 and 14% in HISS (root mean squares, over their mean of 1.3 eV). These defects' prefactors weren't tested, and nor was the harmonic approximation.", "lab_check": "We know of no measured barrier or rate that is surely this defect's, so these values are unchecked.", "cell": {"atoms": "In24 Ga36 Zn12 O102", "side_Å": 12.95, "film's_density_g/cm³": 5.81}, "site": "cell 3, site 127, an O that was chosen at random, apart from its cell's others", "charges": [{"charge": "−1", "start": {"it_is": "a chloride ion", "its_anions": [{"atom": "Cl", "its_metals_(and_how_many_O_each_has)": "In at 2.57 Å (4 O), In at 2.65 Å (5 O), In at 2.76 Å (4 O)", "Bader_charge_e": -0.65}]}, "search": "105 relaxations at neighbouring places, 52 NEBs and 50 saddles, some of which may be the same", "hops": [{"hop": "Cl moves to another place", "its_move_Å": 2.52, "its_metals": {"kept": "In", "lost": "In2", "gained": "Zn"}, "saddles_on_the_way": 3, "film's_change": {"furthest_move": "O by 2.79 Å", "move_over_0.5_Å": "6 O, 1 Cl and 3 Zn", "bonds_broken": "3 In–O, 2 Ga–O and 3 Zn–O", "bonds_made": "3 In–O and 3 Zn–O"}, "saddle": {"its_unstable_mode_moves_most": "O", "its_anions": [{"atom": "Cl", "its_metals_(and_how_many_O_each_has)": "Zn at 2.36 Å (4 O), In at 2.59 Å (4 O)", "Bader_charge_e": -0.66}], "moving_O's_metals": "Zn at 1.88 Å (4 O), In at 2.05 Å (6 O)", "atoms_within_3.5_Å_of_the_moving_O_xyz": "O 0.00 0.00 0.00; Zn 0.62 0.34 -1.74; In -1.75 0.59 0.89; Ga -0.97 -2.37 0.81; O -1.78 -1.19 2.03; O -2.92 -0.58 -0.59; O -1.00 -2.72 -0.98; O -0.54 -0.71 -2.94; O 0.60 -2.46 1.78; O 2.52 0.81 -1.79; Ga 2.04 -2.41 0.68; Ga -2.06 -1.42 -2.05; O -2.49 2.26 -0.16; O 0.77 0.51 3.24; Cl 0.71 3.30 0.37; O -1.27 2.16 2.40; In 3.37 0.80 0.13; O 2.11 -2.54 -1.16", "imaginary_wavenumber_cm⁻¹": 52}, "end": {"it_is": "a chloride ion", "its_anions": [{"atom": "Cl", "its_metals_(and_how_many_O_each_has)": "Zn at 2.35 Å (3 O), In at 2.59 Å (5 O)", "Bader_charge_e": -0.67}]}, "end_over_the_start_eV": {"r²SCAN": 0.07, "HSE06": 0.05, "DD-PBE0": 0.06, "HISS": 0.01, "HSE06, relaxed": 0.07}, "barrier_eV": {"r²SCAN": 0.46, "HSE06": 0.51, "DD-PBE0": 0.55, "HSE06, relaxed": 0.54}, "barrier's_range_across_methods": {"eV": 0.15, "percent_of_their_mean": 28}, "zero-point_change_eV": -0.03, "other_saddles_that_slow_it": [{"over_r²SCAN's_highest_eV": {"r²SCAN": -0.13, "HSE06": -0.07, "DD-PBE0": -0.05, "HISS": 0.11}, "imaginary_wavenumber_cm⁻¹": 89, "zero-point_change_eV": -0.09, "prefactor_THz": {"100 °C": 520.0, "250 °C": 370.0, "400 °C": 320.0}}], "rates": {"100 °C": {"prefactor_THz": 33.0, "log10_of_the_rate_per_second": {"r²SCAN": 7.3, "HSE06": 6.6, "DD-PBE0": 6.1, "HISS": 4.8, "HSE06, relaxed": 6.2}, "range_in_decades": 2.5}, "250 °C": {"prefactor_THz": 32.0, "log10_of_the_rate_per_second": {"r²SCAN": 9.1, "HSE06": 8.6, "DD-PBE0": 8.2, "HISS": 7.3, "HSE06, relaxed": 8.2}, "range_in_decades": 1.7}, "400 °C": {"prefactor_THz": 31.0, "log10_of_the_rate_per_second": {"r²SCAN": 10.0, "HSE06": 9.6, "DD-PBE0": 9.4, "HISS": 8.7, "HSE06, relaxed": 9.4}, "range_in_decades": 1.3}}, "notes": ["Its rates count the other saddle given too, while the barrier and the prefactor beside them are those of r²SCAN's highest alone. A height over it is from single points at both saddles, as the search left them, with spin tested only at a narrow gap. Relaxed HSE06 takes HSE06's."]}, {"hop": "Cl moves to another place", "its_move_Å": 3.25, "its_metals": {"kept": "In", "lost": "In2", "gained": "Zn"}, "saddles_on_the_way": 3, "film's_change": {"furthest_move": "Cl by 3.25 Å", "move_over_0.5_Å": "1 Cl, 5 O, 3 Zn and 1 In", "bonds_broken": "3 In–O, 2 Ga–O and 2 Zn–O", "bonds_made": "2 In–O and 2 Zn–O"}, "saddle": {"its_unstable_mode_moves_most": "O", "its_anions": [{"atom": "Cl", "its_metals_(and_how_many_O_each_has)": "In at 2.41 Å (4 O), Zn at 2.52 Å (4 O)", "Bader_charge_e": -0.62}], "moving_O's_metals": "Zn at 1.88 Å (4 O), In at 2.08 Å (6 O)", "atoms_within_3.5_Å_of_the_moving_O_xyz": "O 0.00 0.00 0.00; Zn 0.58 -0.42 -1.74; In -1.86 0.67 0.65; Ga -1.16 -2.32 0.73; O -1.95 -1.06 1.87; O 0.43 -2.46 1.68; Ga 1.85 -2.36 0.54; O 2.23 0.48 -2.15; O 0.69 0.60 3.03; O -3.07 -0.40 -0.82; O -1.40 -2.71 -1.01; In 2.88 1.45 -0.51; O 1.82 -2.43 -1.33; O -0.59 -1.43 -3.02; Ga 2.35 0.17 2.44; O -1.33 2.29 2.14; Cl -0.61 1.32 -3.13; O 2.99 -1.20 1.35", "imaginary_wavenumber_cm⁻¹": 99}, "end": {"it_is": "a chloride ion", "its_anions": [{"atom": "Cl", "its_metals_(and_how_many_O_each_has)": "Zn at 2.38 Å (3 O), In at 2.51 Å (4 O)", "Bader_charge_e": -0.66}]}, "end_over_the_start_eV": {"r²SCAN": 0.55, "HSE06": 0.45, "DD-PBE0": 0.45, "HISS": 0.42}, "barrier_eV": {"r²SCAN": 1.17, "HSE06": 1.17, "DD-PBE0": 1.19, "HISS": 1.25, "HSE06, relaxed": 1.18}, "barrier's_range_across_methods": {"eV": 0.09, "percent_of_their_mean": 7}, "zero-point_change_eV": -0.03, "other_saddles_that_slow_it": [{"over_r²SCAN's_highest_eV": {"r²SCAN": -0.17, "HSE06": -0.07, "DD-PBE0": -0.04, "HISS": 0.09}, "imaginary_wavenumber_cm⁻¹": 145, "zero-point_change_eV": -0.07, "prefactor_THz": {"100 °C": 40.0, "250 °C": 29.0, "400 °C": 26.0}}], "rates": {"100 °C": {"prefactor_THz": 43.0, "log10_of_the_rate_per_second": {"r²SCAN": -2.2, "HSE06": -2.2, "DD-PBE0": -2.5, "HISS": -4.6, "HSE06, relaxed": -2.4}, "range_in_decades": 2.5}, "250 °C": {"prefactor_THz": 40.0, "log10_of_the_rate_per_second": {"r²SCAN": 2.3, "HSE06": 2.2, "DD-PBE0": 2.0, "HISS": 0.5, "HSE06, relaxed": 2.1}, "range_in_decades": 1.9}, "400 °C": {"prefactor_THz": 39.0, "log10_of_the_rate_per_second": {"r²SCAN": 4.8, "HSE06": 4.7, "DD-PBE0": 4.5, "HISS": 3.3, "HSE06, relaxed": 4.6}, "range_in_decades": 1.5}}, "notes": ["At the end, relaxing in HSE06 led to another structure, with a move of 0.7 Å, so that has no value.", "Its rates count the other saddle given too, while the barrier and the prefactor beside them are those of r²SCAN's highest alone. A height over it is from single points at both saddles, as the search left them, with spin tested only at a narrow gap. Relaxed HSE06 takes HSE06's."]}], "notes": ["While its hops were searched, it settled 0.24 eV under the first search's lowest form, in r²SCAN, and they start from there."]}], "note_on_the_runs": "A run of rough relaxations has up to four, with the time of all and the steps of the longest.", "run_times": ["rough r²SCAN relaxations of a search, in our DFT code, 30 runs (175 atoms): 140 to 1,370 s each on 4 vCPUs (AMD EPYC, AMD EPYC 9755, Intel Xeon).", "rough r²SCAN bands, with their saddles and descents, in our DFT code, 52 runs (175 atoms): 231 to 6,944 s each on 4 vCPUs (AMD EPYC, AMD EPYC 9755, Intel Xeon).", "r²SCAN saddle search and single point, in our DFT code, 2 runs (175 atoms): 302 to 400 s each on 8 vCPUs (AMD EPYC, AMD EPYC 9755).", "single points in HSE06, DD-PBE0, HISS, with the search for lower states, in our DFT code, 4 runs (175 atoms): 40 to 62 s each on one H100.", "HSE06 saddle search and single point, in our DFT code, 2 runs (175 atoms): 30 to 31 s each on one H100.", "r²SCAN relaxation and single point, in our DFT code, 2 runs (175 atoms): 249 to 326 s each on 8 vCPUs (AMD EPYC, AMD EPYC 9755).", "HSE06 relaxation and single point, in our DFT code, 2 runs (175 atoms): 24 to 25 s each on one H100.", "the whole cell's rough r²SCAN force constants, by finite differences, in our DFT code, 5 runs (175 atoms): 185 to 236 s each on one H100.", "single points in r²SCAN, HSE06, DD-PBE0, HISS, with the search for lower states, in our DFT code, 4 runs (175 atoms): 43 to 70 s each on one H100."]}